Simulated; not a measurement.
{"material": "P-4m2 AlInP₂(100) [zincblende (110)] on P-3m1 Sm₂O₂S(0001)", "family": "junctions of semiconductors and insulators", "design": {"substrate": "Sm2O2S", "film": "AlInP2", "fit": 1}, "method": "One abrupt interface between two stoichiometric slabs in vacuum, at 0 K, with the film strained to the substrate. Indices are on the axes of each space group's standard setting. Each crystal was relaxed beforehand in r²SCAN+rVV10 in VASP. The learned potential PET-MAD ranked its faces and endings, and with D3 chose the arrangement, and but for magnetic metals and some other magnets set the film's thinning and inner displacements and each slab's far face, which DFT holds as they are. r²SCAN+rVV10 in our DFT code (PAW, 480 eV, dipole correction) relaxed up to 6 Å on each side of the interface, and the same atoms of each slab alone, for up to three pairs of endings. The values are those of the pair with the highest work of separation less the cost of its two cuts, which is the potential's less what the bare slabs gain in DFT. Band edges are those of the unstrained bulk crystals in HSE06, plus any spin–orbit shift from r²SCAN in VASP, lined up by the atoms' potentials in each slab's middle, and followed to the interface along any field there.", "check_against_measurements": {"summary": "The valence offsets were compared with published measurements on 103 pairs, whatever face was measured, and the conduction offsets on 40, many of them derived from measured gaps. They were 0.91 and 0.93 eV off (root mean square). Half of the valence offsets were within 0.38 eV, but 19 missed by over 1 eV, and the worst by 3.9 eV. Sorted afterwards, those with a face that is said to be made neutral by a partly filled plane, or with a warning of a field, did no better than predicting no change, and those with a gap of over 6 eV were about 1.2 eV off. The work and the dipole are unchecked. About a fifth of the library was added after this comparison: most of its magnets, ordered alloys and semimetals, every crystal of over 24 atoms, and those with Pr, Nd or a noble gas.", "properties": {"valence offset": {"bar": "missed, with a mean error in a change of 0.92 eV, against a bar of 0.35 and 1.76 for predicting no change", "least_change_taken_as_resolved": "0.95 eV"}, "conduction offset": {"bar": "missed, with a mean error in a change of 0.70 eV, against a bar of 0.35 and 1.42 for predicting no change", "least_change_taken_as_resolved": "0.95 eV"}}}, "known_limit": "Where our DFT code holds a lanthanide's 4f shell in the core, it uses pslibrary's PAW files with an added f projector. That projector was set by agreement with VASP, so a repeat in VASP isn't wholly independent.", "warnings": ["Under this face, AlInP₂'s ordered cell has planes with unlike shares of In and Al, where a random alloy's are alike. So its bare levels and the values belong to this ordering and ending, and needn't be the alloy's.", "The 4f electrons of Sm are held in the core, as for a trivalent atom, by pslibrary's PAW files with an added f projector that was set by agreement with VASP.", "AlInP₂ is a small ordered cell, which stands for a crystal whose mixed atoms are usually disordered. Its gap and band edges may differ from a random one's by a few tenths of an eV.", "Nothing tests how far the two crystals would react in time, or whether this interface could be grown. Other faces, endings or oxygen contents can give very different values."], "caution": "Some of these results are doubtful; see the notes after them.", "substrate": {"formula": "Sm2O2S", "space_group": "P-3m1", "lattice_lengths_A": [3.892, 3.892, 6.72], "face": "(0001)", "cells_in_the_ending": 1, "outer_planes_before_relaxing": "O, Sm at 0.6 Å, S at 2.5 Å", "on_the_relaxed_bare_face": "each element's outermost atom lies at a depth of 0.0 Å for O, 0.6 Å for Sm and 2.5 Å for S", "hse06_gap_eV": 3.93, "r2scan_rvv10_gap_without_spin_orbit_coupling_eV": 3.23, "spin_orbit_coupling_included": true, "bare_ionisation_energy_eV": 5.91, "bare_electron_affinity_eV": 1.98}, "film": {"formula": "AlInP2", "space_group": "P-4m2", "lattice_lengths_A": [4.0, 4.0, 5.688], "face": "(100)", "cells_in_the_ending": 1, "outer_planes_before_relaxing": "AlP, InP at 2.0 Å", "on_the_relaxed_bare_face": "each element's outermost atom lies at a depth of 0.0 Å for P, 0.7 Å for Al and 2.2 Å for In", "note": "The lattice lengths are the unstrained crystal's, and the bare levels the strained film's.", "hse06_gap_eV": 2.19, "r2scan_rvv10_gap_without_spin_orbit_coupling_eV": 1.84, "spin_orbit_coupling_included": true, "bare_ionisation_energy_eV": 5.88, "bare_electron_affinity_eV": 3.69}, "fit": "6 cells of AlInP₂(100) on 10 of Sm₂O₂S(0001), with [011] along [1-100], in 131.2 Å² and 270 atoms; the film is strained by −0.8% and −3.1% in the plane and +1.7% along its normal", "values": {"valence_offset_eV": 1.93, "conduction_offset_eV": 0.19, "work_of_separation_J_per_m2": 1.0, "shortest_distance_across_A": 1.77, "interface_dipole_eV": 1.9, "alignment": "staggered (type II), with the lower conduction edge in Sm₂O₂S and the higher valence edge in AlInP₂"}, "standard_errors": {}, "definitions": {"valence_offset_eV": "The film's valence edge less the substrate's.", "conduction_offset_eV": "The film's conduction edge less the substrate's.", "work_of_separation_J_per_m2": "The energy to part the interface into two relaxed slabs, with the film still strained.", "shortest_distance_across_A": "The shortest distance between an atom of the substrate and one of the film.", "interface_dipole_eV": "How far joining raises the film's levels against the substrate's, from where a common vacuum level puts them."}, "search": ["the learned potential PET-MAD, with D3's dispersion, relaxed 32 placings of 2 pairs of endings, and has a work of separation of 1.22 J/m² for this one", "Sm₂O₂S ends, before relaxing and in one cell of its face, in O, Sm at 0.6 Å, S at 2.5 Å", "AlInP₂ ends, before relaxing and in one cell of its face, in AlP, InP at 2.0 Å", "AlInP₂'s indices are on its ordered cell's axes, and its (100) is the (110) face of its parent zincblende", "the potential has no spin, and was given Y in place of Sm"], "other_endings": ["in the same DFT with AlInP₂ ending in InP, AlP at 2.0 Å, which ranks 0.45 J/m² behind: valence offset +1.20 eV, conduction offset −0.55 eV, dipole +0.97 eV and work of separation 0.54 J/m², with a bare ionisation energy of 5.69 eV for AlInP₂ and In–O nearest across (its joined cell's furthest atom, of O, moved 1.74 Å; less sure, for a field in a slab and a rearranged joined cell)"], "bonding": "shortest distance across 1.77 Å (Al–O, the film's atom first); contacts within 1.17 times their covalent radii and 0.7 Å of both atoms' shortest: Al–O 4.6 per nm² at 1.77–1.88 Å, P–Sm 7.6 per nm² at 2.80–3.38 Å", "structure": {"cell_A": [[0.0, 6.741, 0.0], [-19.46, 0.0, 0.0], [0.0, 0.0, 51.84]], "symbols": "O Sm S Sm O O Sm S Sm O O Sm S Sm O O Sm S Sm O O Sm S Sm O O Sm S Sm O O Sm S Sm O O Sm S Sm O O Sm S Sm O O Sm S Sm O O Sm S Sm O O Sm S Sm O O Sm S Sm O O Sm S Sm O O Sm S Sm O O Sm S Sm O O Sm S Sm O O Sm S Sm O O Sm S Sm O O Sm S Sm O O Sm S Sm O O Sm S Sm O O Sm S Sm O O Sm S Sm O O Sm S Sm O O Sm S Sm O O Sm S Sm O O Sm S Sm O O Sm S Sm O O Sm S Sm O In P Al P In P Al P In P Al P In P Al P In P Al P In P Al P In P Al P In P Al P In P Al P In P Al P In P Al P In P Al P In P Al P In P Al P In P Al P In P Al P In P Al P In P Al P In P Al P In P Al P In P Al P In P Al P In P Al P In P Al P In P Al P In P Al P In P Al P In P Al P In P Al P In P Al P", "substrate_atoms": 150, "positions_from_the_learned_potential_A": [[-15.57, 2.25, 6.72], [-13.62, 1.12, 7.28], [-15.57, 0.0, 9.13], [-15.57, 2.25, 10.97], [-13.62, 1.12, 11.51], [-15.57, 2.25, 13.24], [-13.62, 1.12, 13.85], [-15.57, 6.74, 15.74], [-15.57, 2.25, 17.63], [-13.62, 1.12, 18.23], [-15.57, 2.25, 19.96], [-13.65, 1.13, 20.45], [-15.55, 0.07, 22.23], [-15.28, 2.29, 24.05], [-13.44, 1.2, 24.47], [-17.51, 5.62, 6.72], [-15.57, 4.49, 7.28], [-17.52, 3.37, 9.13], [-17.52, 5.62, 10.97], [-15.57, 4.49, 11.51], [-17.51, 5.62, 13.24], [-15.57, 4.49, 13.85], [-17.51, 3.37, 15.74], [-17.51, 5.62, 17.63], [-15.57, 4.49, 18.23], [-17.51, 5.62, 19.96], [-15.57, 4.51, 20.47], [-17.65, 3.27, 22.47], [-17.2, 5.64, 24.12], [-15.52, 4.44, 24.27], [-11.68, 2.25, 6.72], [-9.73, 1.12, 7.28], [-11.68, 0.0, 9.13], [-11.68, 2.25, 10.97], [-9.73, 1.12, 11.51], [-11.68, 2.25, 13.24], [-9.73, 1.12, 13.85], [-11.68, -0.0, 15.74], [-11.68, 2.25, 17.63], [-9.73, 1.12, 18.23], [-11.68, 2.25, 19.96], [-9.75, 1.12, 20.45], [-11.77, 6.61, 22.21], [-11.76, 2.17, 23.75], [-9.93, 1.21, 24.35], [-13.62, 5.62, 6.72], [-11.68, 4.49, 7.28], [-13.62, 3.37, 9.13], [-13.63, 5.62, 10.97], [-11.68, 4.49, 11.51], [-13.62, 5.62, 13.24], [-11.68, 4.49, 13.85], [-13.62, 3.37, 15.74], [-13.62, 5.62, 17.63], [-11.68, 4.49, 18.23], [-13.62, 5.62, 19.96], [-11.71, 4.49, 20.44], [-13.61, 3.41, 22.16], [-13.82, 5.77, 24.39], [-11.92, 4.01, 24.88], [-7.78, 2.25, 6.72], [-5.84, 1.12, 7.28], [-7.79, 0.0, 9.13], [-7.79, 2.25, 10.97], [-5.84, 1.12, 11.51], [-7.78, 2.25, 13.24], [-5.84, 1.12, 13.85], [-7.78, 6.74, 15.74], [-7.78, 2.25, 17.63], [-5.84, 1.12, 18.23], [-7.78, 2.25, 19.96], [-5.83, 1.11, 20.5], [-7.75, 0.06, 22.5], [-8.2, 2.41, 24.25], [-5.12, 0.57, 25.29], [-9.73, 5.62, 6.72], [-7.79, 4.49, 7.28], [-9.73, 3.37, 9.13], [-9.73, 5.62, 10.97], [-7.78, 4.49, 11.51], [-9.73, 5.62, 13.24], [-7.78, 4.49, 13.85], [-9.73, 3.37, 15.74], [-9.73, 5.62, 17.63], [-7.78, 4.49, 18.23], [-9.73, 5.62, 19.96], [-7.79, 4.5, 20.47], [-9.72, 3.54, 22.29], [-10.05, 5.8, 24.1], [-8.3, 4.79, 25.24], [-3.89, 2.25, 6.72], [-1.95, 1.12, 7.28], [-3.89, 0.0, 9.13], [-3.9, 2.25, 10.97], [-1.95, 1.12, 11.51], [-3.89, 2.25, 13.24], [-1.95, 1.12, 13.85], [-3.89, -0.0, 15.74], [-3.89, 2.25, 17.63], [-1.95, 1.12, 18.23], [-3.89, 2.25, 19.96], [-1.91, 1.13, 20.48], [-3.97, 6.59, 22.45], [-3.67, 2.01, 24.24], [-1.81, 1.02, 24.42], [-5.84, 5.62, 6.72], [-3.89, 4.49, 7.28], [-5.84, 3.37, 9.13], [-5.84, 5.62, 10.97], [-3.89, 4.49, 11.51], [-5.84, 5.62, 13.24], [-3.89, 4.49, 13.85], [-5.84, 3.37, 15.74], [-5.84, 5.62, 17.63], [-3.89, 4.49, 18.23], [-5.84, 5.62, 19.96], [-3.87, 4.51, 20.49], [-5.91, 3.36, 22.67], [-6.13, 5.62, 24.38], [-2.13, 3.49, 25.17], [-0.0, 2.25, 6.72], [-17.52, 1.12, 7.28], [-0.0, 0.0, 9.13], [-0.0, 2.25, 10.97], [-17.51, 1.12, 11.51], [-0.0, 2.25, 13.24], [-17.51, 1.12, 13.85], [0.0, 0.0, 15.74], [-0.0, 2.25, 17.63], [-17.51, 1.12, 18.23], [-0.0, 2.25, 19.96], [-17.51, 1.13, 20.49], [-19.31, 6.73, 22.38], [-0.27, 2.48, 24.35], [-15.65, 0.18, 25.3], [-1.95, 5.62, 6.72], [-0.0, 4.49, 7.28], [-1.95, 3.37, 9.13], [-1.95, 5.62, 10.97], [-0.0, 4.49, 11.51], [-1.95, 5.62, 13.24], [-0.0, 4.49, 13.85], [-1.95, 3.37, 15.74], [-1.95, 5.62, 17.63], [-0.0, 4.49, 18.23], [-1.95, 5.62, 19.96], [-19.43, 4.49, 20.49], [-1.97, 3.42, 22.26], [-1.66, 5.65, 24.14], [-19.06, 4.84, 25.14], [-9.3, 2.74, 44.53], [-8.45, 4.97, 45.12], [-9.05, 5.8, 42.98], [-8.16, 1.24, 42.92], [-9.07, 2.41, 40.86], [-8.34, 4.81, 40.91], [-9.04, 5.78, 38.86], [-8.16, 1.22, 38.86], [-9.06, 2.4, 36.83], [-8.32, 4.79, 36.83], [-9.04, 5.78, 34.8], [-8.16, 1.22, 34.8], [-9.06, 2.4, 32.76], [-8.32, 4.79, 32.76], [-9.07, 5.75, 30.75], [-8.18, 1.17, 30.76], [-9.01, 2.26, 28.65], [-8.23, 4.64, 28.83], [-8.84, 5.61, 26.83], [-7.98, 1.07, 26.66], [-12.55, 0.49, 44.53], [-11.69, 2.72, 45.12], [-12.29, 3.56, 42.98], [-11.41, 5.73, 42.92], [-12.31, 0.17, 40.86], [-11.58, 2.56, 40.91], [-12.28, 3.54, 38.86], [-11.4, 5.71, 38.86], [-12.3, 0.15, 36.83], [-11.56, 2.54, 36.83], [-12.28, 3.54, 34.8], [-11.4, 5.71, 34.8], [-12.3, 0.15, 32.76], [-11.56, 2.54, 32.76], [-12.27, 3.57, 30.7], [-11.42, 5.76, 30.7], [-12.29, 0.32, 28.67], [-11.49, 2.67, 28.63], [-12.26, 3.86, 26.66], [-11.25, 5.98, 26.69], [-19.03, 2.74, 44.53], [-18.18, 4.97, 45.12], [-18.78, 5.8, 42.98], [-17.89, 1.24, 42.92], [-18.8, 2.41, 40.86], [-18.07, 4.81, 40.91], [-18.77, 5.78, 38.86], [-17.89, 1.22, 38.86], [-18.79, 2.4, 36.83], [-18.05, 4.79, 36.83], [-18.77, 5.78, 34.8], [-17.89, 1.22, 34.8], [-18.79, 2.4, 32.76], [-18.05, 4.79, 32.76], [-18.72, 5.77, 30.7], [-17.91, 1.23, 30.67], [-18.86, 2.36, 28.58], [-18.07, 4.74, 28.64], [-19.14, 5.72, 26.75], [-18.14, 1.2, 26.44], [-15.79, 4.99, 44.53], [-14.94, 0.47, 45.12], [-15.53, 1.31, 42.98], [-14.65, 3.48, 42.92], [-15.55, 4.66, 40.86], [-14.82, 0.32, 40.91], [-15.53, 1.29, 38.86], [-14.64, 3.46, 38.86], [-15.54, 4.64, 36.83], [-14.81, 0.29, 36.83], [-15.53, 1.29, 34.8], [-14.64, 3.46, 34.8], [-15.54, 4.64, 32.76], [-14.81, 0.29, 32.76], [-15.55, 1.26, 30.73], [-14.64, 3.42, 30.73], [-15.55, 4.47, 28.59], [-14.82, 0.13, 28.77], [-15.76, 1.05, 26.84], [-14.55, 3.17, 26.73], [-2.82, 0.49, 44.53], [-1.96, 2.72, 45.12], [-2.56, 3.56, 42.98], [-1.68, 5.73, 42.92], [-2.58, 0.17, 40.86], [-1.85, 2.56, 40.91], [-2.55, 3.54, 38.86], [-1.67, 5.71, 38.86], [-2.57, 0.15, 36.83], [-1.83, 2.54, 36.83], [-2.55, 3.54, 34.8], [-1.67, 5.71, 34.8], [-2.57, 0.15, 32.76], [-1.83, 2.54, 32.76], [-2.55, 3.59, 30.77], [-1.62, 5.73, 30.79], [-2.61, 0.33, 28.94], [-1.9, 2.67, 28.74], [-2.7, 3.85, 26.83], [-1.97, 5.99, 26.86], [-6.06, 4.99, 44.53], [-5.21, 0.47, 45.12], [-5.8, 1.31, 42.98], [-4.92, 3.48, 42.92], [-5.82, 4.66, 40.86], [-5.09, 0.32, 40.91], [-5.8, 1.29, 38.86], [-4.91, 3.46, 38.86], [-5.81, 4.64, 36.83], [-5.08, 0.29, 36.83], [-5.8, 1.29, 34.8], [-4.91, 3.46, 34.8], [-5.81, 4.64, 32.76], [-5.08, 0.29, 32.76], [-5.84, 1.32, 30.79], [-4.9, 3.47, 30.74], [-5.74, 4.66, 28.67], [-5.08, 0.33, 28.83], [-5.69, 1.34, 26.8], [-5.06, 3.63, 26.43]], "relaxed_positions_A": [[-15.57, 2.25, 6.72], [-13.62, 1.12, 7.28], [-15.57, 0.0, 9.13], [-15.57, 2.25, 10.97], [-13.62, 1.12, 11.51], [-15.57, 2.25, 13.24], [-13.62, 1.12, 13.85], [-15.57, 6.74, 15.74], [-15.57, 2.25, 17.63], [-13.62, 1.12, 18.23], [-15.57, 2.25, 19.96], [-13.64, 1.12, 20.54], [-15.55, 0.07, 22.35], [-15.36, 2.27, 24.2], [-13.47, 1.17, 24.64], [-17.51, 5.62, 6.72], [-15.57, 4.49, 7.28], [-17.52, 3.37, 9.13], [-17.52, 5.62, 10.97], [-15.57, 4.49, 11.51], [-17.51, 5.62, 13.24], [-15.57, 4.49, 13.85], [-17.51, 3.37, 15.74], [-17.51, 5.62, 17.63], [-15.57, 4.49, 18.23], [-17.51, 5.62, 19.96], [-15.57, 4.5, 20.57], [-17.67, 3.3, 22.54], [-17.25, 5.74, 24.32], [-15.59, 4.45, 24.37], [-11.68, 2.25, 6.72], [-9.73, 1.12, 7.28], [-11.68, 0.0, 9.13], [-11.68, 2.25, 10.97], [-9.73, 1.12, 11.51], [-11.68, 2.25, 13.24], [-9.73, 1.12, 13.85], [-11.68, 0.0, 15.74], [-11.68, 2.25, 17.63], [-9.73, 1.12, 18.23], [-11.68, 2.25, 19.96], [-9.75, 1.11, 20.55], [-11.76, 6.6, 22.32], [-11.72, 2.14, 23.95], [-9.83, 1.14, 24.51], [-13.62, 5.62, 6.72], [-11.68, 4.49, 7.28], [-13.62, 3.37, 9.13], [-13.63, 5.62, 10.97], [-11.68, 4.49, 11.51], [-13.62, 5.62, 13.24], [-11.68, 4.49, 13.85], [-13.62, 3.37, 15.74], [-13.62, 5.62, 17.63], [-11.68, 4.49, 18.23], [-13.62, 5.62, 19.96], [-11.7, 4.49, 20.52], [-13.59, 3.41, 22.32], [-13.8, 5.7, 24.68], [-11.72, 3.98, 25.16], [-7.78, 2.25, 6.72], [-5.84, 1.12, 7.28], [-7.79, 0.0, 9.13], [-7.79, 2.25, 10.97], [-5.84, 1.12, 11.51], [-7.78, 2.25, 13.24], [-5.84, 1.12, 13.85], [-7.78, 6.74, 15.74], [-7.78, 2.25, 17.63], [-5.84, 1.12, 18.23], [-7.78, 2.25, 19.96], [-5.83, 1.11, 20.59], [-7.74, 0.01, 22.59], [-8.08, 2.36, 24.45], [-5.18, 0.63, 25.49], [-9.73, 5.62, 6.72], [-7.79, 4.49, 7.28], [-9.73, 3.37, 9.13], [-9.73, 5.62, 10.97], [-7.78, 4.49, 11.51], [-9.73, 5.62, 13.24], [-7.78, 4.49, 13.85], [-9.73, 3.37, 15.74], [-9.73, 5.62, 17.63], [-7.78, 4.49, 18.23], [-9.73, 5.62, 19.96], [-7.78, 4.5, 20.56], [-9.69, 3.49, 22.4], [-10.07, 5.67, 24.27], [-8.26, 4.8, 25.48], [-3.89, 2.25, 6.72], [-1.95, 1.12, 7.28], [-3.89, 0.0, 9.13], [-3.9, 2.25, 10.97], [-1.95, 1.12, 11.51], [-3.89, 2.25, 13.24], [-1.95, 1.12, 13.85], [-3.89, 0.0, 15.74], [-3.89, 2.25, 17.63], [-1.95, 1.12, 18.23], [-3.89, 2.25, 19.96], [-1.92, 1.12, 20.58], [-3.96, 6.62, 22.55], [-3.72, 2.09, 24.39], [-1.83, 1.05, 24.6], [-5.84, 5.62, 6.72], [-3.89, 4.49, 7.28], [-5.84, 3.37, 9.13], [-5.84, 5.62, 10.97], [-3.89, 4.49, 11.51], [-5.84, 5.62, 13.24], [-3.89, 4.49, 13.85], [-5.84, 3.37, 15.74], [-5.84, 5.62, 17.63], [-3.89, 4.49, 18.23], [-5.84, 5.62, 19.96], [-3.88, 4.5, 20.57], [-5.87, 3.36, 22.71], [-6.15, 5.6, 24.61], [-2.16, 3.52, 25.39], [-0.0, 2.25, 6.72], [-17.52, 1.12, 7.28], [-0.0, 0.0, 9.13], [-0.0, 2.25, 10.97], [-17.51, 1.12, 11.51], [0.0, 2.25, 13.24], [-17.51, 1.12, 13.85], [0.0, 0.0, 15.74], [0.0, 2.25, 17.63], [-17.51, 1.12, 18.23], [0.0, 2.25, 19.96], [-17.51, 1.13, 20.57], [-19.34, 6.74, 22.48], [-0.22, 2.53, 24.56], [-15.62, 0.16, 25.57], [-1.95, 5.62, 6.72], [-0.0, 4.49, 7.28], [-1.95, 3.37, 9.13], [-1.95, 5.62, 10.97], [0.0, 4.49, 11.51], [-1.95, 5.62, 13.24], [0.0, 4.49, 13.85], [-1.95, 3.37, 15.74], [-1.95, 5.62, 17.63], [0.0, 4.49, 18.23], [-1.95, 5.62, 19.96], [-19.44, 4.49, 20.57], [-1.97, 3.42, 22.38], [-1.72, 5.66, 24.28], [-19.08, 4.83, 25.38], [-9.28, 2.77, 44.8], [-8.43, 5.0, 45.38], [-9.03, 5.84, 43.25], [-8.14, 1.27, 43.18], [-9.05, 2.45, 41.12], [-8.32, 4.85, 41.17], [-9.02, 5.82, 39.13], [-8.14, 1.25, 39.13], [-9.04, 2.43, 37.09], [-8.3, 4.82, 37.09], [-9.02, 5.82, 35.06], [-8.14, 1.25, 35.06], [-9.04, 2.43, 33.03], [-8.3, 4.82, 33.03], [-9.05, 5.78, 31.01], [-8.15, 1.2, 31.02], [-8.99, 2.3, 28.94], [-8.24, 4.68, 29.07], [-8.85, 5.64, 27.06], [-7.98, 1.1, 26.95], [-12.53, 0.53, 44.8], [-11.67, 2.76, 45.38], [-12.27, 3.59, 43.25], [-11.39, 5.76, 43.18], [-12.29, 0.2, 41.12], [-11.56, 2.6, 41.17], [-12.26, 3.57, 39.13], [-11.38, 5.75, 39.13], [-12.28, 0.18, 37.09], [-11.54, 2.57, 37.09], [-12.26, 3.57, 35.06], [-11.38, 5.75, 35.06], [-12.28, 0.18, 33.03], [-11.54, 2.57, 33.03], [-12.26, 3.6, 30.97], [-11.41, 5.8, 30.96], [-12.27, 0.36, 28.94], [-11.46, 2.71, 28.9], [-12.17, 3.89, 26.92], [-11.27, 6.07, 26.89], [-19.01, 2.77, 44.8], [-18.16, 5.0, 45.38], [-18.76, 5.84, 43.25], [-17.87, 1.27, 43.18], [-18.78, 2.45, 41.12], [-18.05, 4.85, 41.17], [-18.75, 5.82, 39.13], [-17.87, 1.25, 39.13], [-18.77, 2.43, 37.09], [-18.03, 4.82, 37.09], [-18.75, 5.82, 35.06], [-17.87, 1.25, 35.06], [-18.77, 2.43, 33.03], [-18.03, 4.82, 33.03], [-18.7, 5.79, 30.95], [-17.9, 1.26, 30.92], [-18.84, 2.4, 28.83], [-18.03, 4.79, 28.86], [-19.16, 5.73, 26.97], [-18.1, 1.22, 26.67], [-15.77, 5.02, 44.8], [-14.92, 0.51, 45.38], [-15.51, 1.34, 43.25], [-14.63, 3.52, 43.18], [-15.53, 4.69, 41.12], [-14.8, 0.35, 41.17], [-15.51, 1.32, 39.13], [-14.62, 3.5, 39.13], [-15.52, 4.68, 37.09], [-14.79, 0.33, 37.09], [-15.51, 1.32, 35.06], [-14.62, 3.5, 35.06], [-15.52, 4.68, 33.03], [-14.79, 0.33, 33.03], [-15.52, 1.29, 30.99], [-14.64, 3.47, 30.97], [-15.5, 4.52, 28.82], [-14.79, 0.19, 29.01], [-15.71, 1.1, 27.07], [-14.49, 3.26, 26.9], [-2.8, 0.53, 44.8], [-1.94, 2.76, 45.38], [-2.54, 3.59, 43.25], [-1.66, 5.76, 43.18], [-2.56, 0.2, 41.12], [-1.83, 2.6, 41.17], [-2.53, 3.57, 39.13], [-1.65, 5.75, 39.13], [-2.55, 0.18, 37.09], [-1.81, 2.57, 37.09], [-2.53, 3.57, 35.06], [-1.65, 5.75, 35.06], [-2.55, 0.18, 33.03], [-1.81, 2.57, 33.03], [-2.53, 3.62, 31.02], [-1.59, 5.76, 31.05], [-2.58, 0.34, 29.2], [-1.88, 2.71, 28.96], [-2.7, 3.88, 27.05], [-1.99, 6.04, 27.08], [-6.04, 5.02, 44.8], [-5.19, 0.51, 45.38], [-5.78, 1.34, 43.25], [-4.9, 3.52, 43.18], [-5.8, 4.69, 41.12], [-5.07, 0.35, 41.17], [-5.78, 1.32, 39.13], [-4.89, 3.5, 39.13], [-5.79, 4.68, 37.09], [-5.06, 0.33, 37.09], [-5.78, 1.32, 35.06], [-4.89, 3.5, 35.06], [-5.79, 4.68, 33.03], [-5.06, 0.33, 33.03], [-5.81, 1.34, 31.04], [-4.89, 3.5, 30.98], [-5.74, 4.7, 28.93], [-5.05, 0.36, 29.06], [-5.69, 1.36, 27.05], [-5.07, 3.65, 26.67]], "largest_force_eV_per_A": 0.031}, "notes_on_the_results": {"warnings": ["The slab of Sm₂O₂S carries a field, by which its levels are put 0.14 eV lower at the interface than in its middle. The values are less sure for that.", "The joined cell has rearranged, moving an atom of O in Sm₂O₂S by 2.2 Å, and another search could end elsewhere."]}, "run_times": ["structure search with the learned potential PET-MAD and D3 (270 atoms): 546 s on 16 vCPUs (AMD EPYC).", "r²SCAN+rVV10 potentials and edges of a bulk crystal in our DFT code, 2 runs (4 to 5 atoms): 5 to 7 s each on 16 vCPUs (AMD EPYC).", "HSE06 band edges of a bulk crystal in our DFT code (5 atoms): 22 s on 16 vCPUs (AMD EPYC).", "HSE06 band edges of a bulk crystal in our DFT code (4 atoms): 7 s on 16 vCPUs (AMD EPYC).", "r²SCAN+rVV10 relaxation of a slab in our DFT code, 2 runs (270 atoms): 2,593 to 3,815 s each on 60 vCPUs (Intel Xeon).", "r²SCAN+rVV10 single point of a slab in our DFT code, 2 runs (270 atoms): 404 to 708 s each on 60 vCPUs (Intel Xeon).", "r²SCAN+rVV10 relaxation of a slab in our DFT code, 3 runs (120 to 150 atoms): 91 to 415 s each on 16 vCPUs (AMD EPYC, Intel Xeon).", "r²SCAN+rVV10 single point of a slab in our DFT code, 3 runs (120 to 150 atoms): 98 to 177 s each on 16 vCPUs (AMD EPYC, Intel Xeon)."]}